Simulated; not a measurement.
{"formula": "ZrMn5P3", "space_group": "P2_1/m", "property": "plasma frequency and Fermi velocity", "method": {"name": "r²SCAN", "program": "The DFT code and BoltzTraP2 26.3.1", "known_error": "In our tests on 28 metals, its plasma frequencies missed the measured ones by 13% in the median and were mostly too high, most of all in the magnets Fe and FeSn, at 1.7 and 2.6 times the measured."}, "notes": ["BoltzTraP2 interpolated the bands from 627 irreducible k-points. The sums over the Fermi surface are at 300 K, without spin–orbit coupling. The plasma frequency is Drude's, unscreened. All electrons are taken to have one mean free path λ, which isn't calculated. Correlations that make electrons heavier are left out.", "These are the figures of the magnetic order that is given, and can change much with that order.", "The remaining notes are on the crystal's structure and ground state.", "r²SCAN can give a metal moments that are too large, or that the real one lacks, and can choose the wrong order.", "r²SCAN's large moments on Mn made several metals' volumes over 5% too large in our tests."], "caution": "The crystal's structure or ground state is in some doubt; see the notes after the results.", "structure": {"cell": {"a": 7.14, "b": 3.581, "c": 9.442, "beta": 100.75}, "sites": [["Zr", "2e", 0.1886, 0.25, 0.2755], ["Mn", "2e", 0.0826, 0.25, 0.593], ["Mn", "2e", 0.3756, 0.25, 0.0034], ["Mn", "2e", 0.4642, 0.25, 0.5928], ["Mn", "2e", 0.6895, 0.25, 0.2227], ["Mn", "2e", 0.8737, 0.25, 0.9956], ["P", "2e", 0.0892, 0.25, 0.8375], ["P", "2e", 0.5818, 0.25, 0.8359], ["P", "2e", 0.7481, 0.25, 0.4933]], "relaxed_in": "r²SCAN", "starting_structure": "a guess, made by putting other elements into another crystal's structure, and relaxing or resizing it with learned potentials"}, "values": {"plasma_frequency_eV": 2.19, "rms_fermi_velocity_1e5_m_per_s": 2.3, "resistivity_times_mean_free_path_1e-16_ohm_m2": 25.7, "lowest_plasma_frequency_eV": 2.01, "highest_plasma_frequency_eV": 2.42, "resistivity_times_mean_free_path_along_best_axis_1e-16_ohm_m2": 21.1, "resistivity_times_mean_free_path_along_worst_axis_1e-16_ohm_m2": 30.9, "spin_polarisation_of_current_percent": -5}, "ground_state": {"method": "r²SCAN", "program": "dft", "energy_above_hull_meV_per_atom": 0, "magnetic_order": "ferrimagnetic", "kind_of_order_is_decided_in_this_method": false}, "notes_on_the_results": {"notes": ["The plasma frequency is 2.42 eV along a, 2.13 along b and 2.01 normal to the ab plane, with a root mean square of 2.19.", "The resistivity times λ is 21.1 × 10⁻¹⁶ Ω m² at 3° from a, 27.0 along b and 30.9 at 3° from the normal to the ab plane, with a harmonic mean of 25.7.", "The mean plasma frequency is 1.51 eV for the majority spin and 1.59 eV for the minority spin, which add in squares. In these sums the two spins have 0.16 and 0.30 states per eV and atom, with root-mean-square velocities of 2.69 and 2.07 × 10⁵ m/s. With one relaxation time, the current's spin polarisation is 5%, in favour of the minority spin.", "The remaining notes are on the crystal's structure and ground state.", "The magnetic order is undecided, since the lowest states are too close to rank with confidence."]}, "run_times": {"this_property": ["r²SCAN single point with band energies, 6 runs (18 atoms, 360 k-points, spin-polarised): from 46 s (bands at 95 k-points) to 1.7 min (bands at 320 k-points) on 16 vCPUs (AMD EPYC), summing to 6.7 min.", "BoltzTraP2, band interpolation and Boltzmann transport, 3 runs (18 atoms, 14 bands): from 4 s (95 irreducible k-points) to 7 s (627 irreducible k-points) on 4 vCPUs (AMD EPYC), summing to 16 s.", "Together these used 1.8 vCPU-hours."]}}